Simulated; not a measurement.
{"property": "energy of a planar fault", "host": "Re", "host_structure": "hcp", "fault": "coherent twin boundary on (1 0 -1 1)", "series": ["The coherent twin boundary on (1 0 -1 1) in hcp crystals", "Planar faults in hcp Re"], "definition": "The energy is the excess over the perfect crystal, for each unit of the fault's area. The crystal is mirrored across the boundary.", "method": "r²SCAN, with plane waves and PAW, in a periodic cell of 32 atoms with no vacuum, and two boundaries in its 34 Å. The learned potential PET-MAD relaxed 28 shaken starts, of which 24 covered the two sides' translations, and 4 in cells doubled in the plane. r²SCAN relaxed the ideal structure, the potential's lowest and a shake of the best, with the atoms and the cell's third vector free. No atom was added or removed. The plane waves faded out smoothly about a cutoff of 420 eV, with Gaussian smearing of 0.2 eV, and energies are taken to zero width. It was relaxed on 15×8×2 (generalised) k-points, and its energy is on 29×16×3 (generalised). The DFT code's search for lower electronic states ran on each final structure, on the coarser mesh, and included magnetic ones. PBEsol, RPBE and LDA repeated it as single points on r²SCAN's structures, at 330, 330 and 330 eV. The structures were scaled by 0.997 for PBEsol, 1.009 for RPBE and 0.992 for LDA, which brings the pure host to that functional's own volume. There is no spin–orbit coupling, and no vibration or temperature. Neighbours are listed out to 3.34 Å, or to 1.22 times the nearest one's distance if that is more.", "known_errors": "Boundaries of this sort haven't been checked against measurements. Cells half as long again moved 14 faults' energies by 1.2 mJ/m² (0.5%) on average, and at most by 9 (2.5%). A search with about three times the starts changed none of 19 boundaries drawn at random. A metal's expansion is an estimate, corrected by the finer mesh's stress and a guessed stiffness, and can differ by 0.05 Å from its relaxed structure's.", "fault_energy_mJ_per_m2": {"r2SCAN": 362, "PBEsol": 405, "RPBE": 357, "LDA": 413}, "agreement": "The methods agree on the sign. They span 56, or 15% of their mean size.", "at_the_fault_r2SCAN": {"energy_for_each_cell_of_the_plane_meV": 315.8, "area_of_that_cell_ang2": 13.96, "on_the_coarser_mesh_mJ_per_m2": 355, "expansion_along_the_normal_ang": 0.03, "nearest_inequivalent_atoms": [{"element": "Re", "height_ang": -4.38, "neighbours_ang": "2 Re at 2.718, 4 Re at 2.755, 2 Re at 2.759, 2 Re at 2.765, 2 Re at 2.771", "bader_charge_e": -0.01}, {"element": "Re", "height_ang": -4.07, "neighbours_ang": "1 Re at 2.713, 2 Re at 2.718, 2 Re at 2.741, 4 Re at 2.750, 3 Re at 2.758", "bader_charge_e": 0.01}, {"element": "Re", "height_ang": -2.29, "neighbours_ang": "1 Re at 2.602, 1 Re at 2.635, 2 Re at 2.741, 2 Re at 2.759, 2 Re at 2.765, 2 Re at 2.833, 2 Re at 2.891", "bader_charge_e": 0.0}, {"element": "Re", "height_ang": -1.94, "neighbours_ang": "1 Re at 2.635, 2 Re at 2.670, 3 Re at 2.750, 2 Re at 2.759, 2 Re at 2.819, 2 Re at 2.833", "bader_charge_e": 0.0}, {"element": "Re", "height_ang": 0.0, "neighbours_ang": "2 Re at 2.602, 4 Re at 2.670, 2 Re at 2.712, 1 Re at 2.726, 2 Re at 2.759", "bader_charge_e": 0.02}, {"element": "Re", "height_ang": 0.0, "neighbours_ang": "2 Re at 2.712, 1 Re at 2.726, 2 Re at 2.759, 4 Re at 2.819, 4 Re at 2.891", "bader_charge_e": -0.02}]}, "starts_on_the_coarser_mesh_r2SCAN": [{"start": "the ideal structure", "atoms": 32, "energy_mJ_per_m2": 355, "sideways_move_from_the_ideal_ang": 0.02, "ended": "as the one given"}, {"start": "the potential's lowest", "atoms": 32, "energy_mJ_per_m2": 354, "sideways_move_from_the_ideal_ang": 2.25}, {"start": "a shake of the best", "atoms": 32, "energy_mJ_per_m2": 355, "sideways_move_from_the_ideal_ang": 0.02}], "perfect_crystal_r2SCAN": {"space_group": "P6_3/mmc (194)", "unstrained_cell_to_which_the_indices_refer": {"a_ang": 2.759, "b_ang": 2.759, "c_ang": 4.461, "alpha": 90.0, "beta": 90.0, "gamma": 120.0}, "bulk_modulus_at_fixed_shape_and_sites_GPa": 387, "atoms": [{"element": "Re", "neighbours_ang": "6 Re at 2.741, 6 Re at 2.759", "bader_charge_e": 0.0}]}, "structure_r2SCAN": {"space_group": "Cmcm (63)", "cell_ang": [[2.759, 0.0, 0.0], [1.379, 5.06, 0.0], [0.0, 0.0, 33.751]], "atoms_ang": ["Re 2.759 2.305 0.154", "Re 1.379 3.906 1.920", "Re 1.379 1.196 2.268", "Re 2.759 2.785 4.046", "Re 2.759 0.046 4.353", "Re 1.379 1.608 6.134", "Re 2.759 4.057 6.486", "Re 1.379 2.843 8.424", "Re 2.759 0.509 8.424", "Re 2.759 4.057 10.362", "Re 1.379 1.608 10.715", "Re 2.759 0.046 12.496", "Re 2.759 2.785 12.802", "Re 1.379 1.196 14.580", "Re 1.379 3.906 14.928", "Re 2.759 2.305 16.694", "Re 2.759 5.042 17.029", "Re 1.379 3.441 18.796", "Re 2.759 1.090 19.143", "Re 2.759 4.562 20.922", "Re 1.379 2.240 21.228", "Re 2.759 0.678 23.009", "Re 2.759 3.290 23.362", "Re 1.379 1.778 25.299", "Re 1.379 4.504 25.299", "Re 2.759 3.290 27.237", "Re 2.759 0.678 27.590", "Re 1.379 2.240 29.371", "Re 2.759 4.562 29.677", "Re 2.759 1.090 31.456", "Re 1.379 3.441 31.803", "Re 2.759 5.042 33.570"]}, "run_times": ["r²SCAN relaxation of the perfect crystal, in the DFT code (2 atoms): 23 s on 8 vCPUs (AMD EPYC).", "a search of a boundary's structures on the learned potential PET-MAD (32 atoms): 51 s on 16 vCPUs (AMD EPYC).", "r²SCAN relaxation of a fault, with single points of it and of the perfect crystal, in the DFT code (32 atoms): 3,628 s on 16 vCPUs (Intel Xeon).", "PBEsol search for the perfect crystal's volume, in the DFT code (2 atoms): 11 s on 8 vCPUs (AMD EPYC).", "PBEsol single points on r²SCAN's structures, in the DFT code (32 atoms): 579 s on 16 vCPUs (Intel Xeon 6975P-C).", "RPBE search for the perfect crystal's volume, in the DFT code (2 atoms): 14 s on 8 vCPUs (AMD EPYC).", "RPBE single points on r²SCAN's structures, in the DFT code (32 atoms): 322 s on 16 vCPUs (AMD EPYC).", "LDA search for the perfect crystal's volume, in the DFT code (2 atoms): 24 s on 8 vCPUs (Intel Xeon).", "LDA single points on r²SCAN's structures, in the DFT code (32 atoms): 480 s on 16 vCPUs (Intel Xeon 6975P-C)."]}